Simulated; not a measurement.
{"material": "amorphous Si₈₅Ti₉Y₆ oxide", "family": "silicate, aluminate and oxynitride glasses", "design": {"Al": 0, "Mg": 0, "Sr": 0, "La": 0, "Y": 6, "Sc": 0, "Ta": 0, "Ti": 9, "nitrogen": 0}, "nominal_atomic_percent": {"Si": 28.62, "Ti": 3.03, "Y": 2.02, "O": 66.33}, "method": "One small cell of this glass, which a learned potential quenched from the melt. r²SCAN in the DFT code relaxed the atoms without spin, in a cell whose volume the potential had set, and HSE06 was run on the result. A gap lies between a cell's highest filled and lowest empty levels at Γ, so tail and defect states count. The formation energy is from the elements' crystals and O₂ and N₂ molecules, with no correction. The quench is many orders of magnitude faster than any real melt's, and the glass has no hydrogen or pores, so a deposited film may be denser or lighter. This composition may crystallise or unmix when it is really melted.", "check_against_measurements": "None of these values has been checked against measurements.", "atoms_in_the_cell": {"O": 53, "Si": 23, "Ti": 2, "Y": 2}, "shows_crystalline_order": false, "formation_energy_ev_per_atom": -2.977, "r2scan_gap_ev": 2.573, "hse06_gap_ev": 3.867, "relaxation": {"converged": true, "steps": 8, "energy_change_ev": -0.13, "largest_force_left_ev_per_angstrom": 0.034}, "structure_from_the_learned_potential": {"cubic_cell_side_angstrom": 10.726, "positions_angstrom": {"O": [[0.83, 5.372, 0.199], [5.771, 7.895, 10.528], [3.592, 2.258, 3.035], [9.612, 6.06, 9.601], [2.009, 0.896, 4.525], [3.678, 7.39, 4.171], [10.468, 9.487, 6.91], [5.894, 3.588, 8.602], [5.948, 1.386, 1.681], [4.919, 10.357, 5.924], [7.943, 5.185, 7.796], [8.311, 1.785, 2.486], [4.097, 8.178, 1.826], [1.587, 3.501, 4.239], [3.668, 8.15, 6.621], [9.142, 1.607, 7.642], [0.579, 8.061, 10.522], [3.813, 1.785, 8.338], [9.778, 3.5, 3.68], [5.65, 6.264, 8.467], [5.523, 8.993, 8.211], [9.746, 6.936, 1.49], [1.022, 2.973, 9.679], [5.729, 6.322, 2.655], [3.622, 2.906, 5.659], [6.265, 8.015, 5.965], [0.305, 5.772, 4.081], [0.618, 9.559, 3.453], [5.611, 4.684, 6.337], [3.186, 8.286, 10.111], [9.916, 6.958, 7.193], [1.459, 8.033, 8.182], [8.483, 8.037, 4.389], [6.003, 8.761, 3.564], [0.189, 1.319, 2.561], [1.922, 3.398, 1.399], [10.577, 4.068, 6.151], [6.202, 1.528, 7.006], [4.439, 4.681, 4.032], [3.11, 5.597, 6.063], [10.205, 0.765, 4.98], [1.754, 10.409, 9.497], [6.599, 3.729, 2.83], [4.676, 10.22, 0.366], [1.34, 7.617, 5.672], [1.066, 1.49, 7.493], [5.969, 1.289, 9.717], [7.786, 7.729, 8.705], [4.432, 4.247, 1.482], [7.406, 10.278, 5.374], [10.061, 3.232, 1.009], [6.252, 1.584, 4.33], [3.761, 1.916, 0.376]], "Si": [[9.774, 2.474, 2.454], [6.273, 4.927, 7.795], [6.179, 7.717, 8.985], [4.181, 4.452, 5.587], [3.437, 2.966, 1.598], [6.777, 2.104, 2.874], [2.926, 7.154, 5.59], [5.148, 1.008, 0.352], [4.895, 7.658, 3.109], [0.416, 8.028, 6.969], [0.751, 3.773, 0.394], [5.357, 4.758, 2.73], [10.526, 6.656, 0.147], [1.733, 8.748, 9.601], [0.189, 4.273, 4.581], [6.202, 0.633, 5.65], [5.455, 2.031, 8.358], [8.796, 6.547, 8.286], [4.425, 8.646, 0.337], [5.073, 8.905, 6.653], [2.69, 2.36, 4.402], [0.591, 0.369, 3.838], [7.135, 8.756, 4.769]], "Ti": [[2.121, 1.429, 8.942], [10.277, 0.572, 6.759]], "Y": [[10.337, 7.642, 3.447], [10.113, 3.445, 8.017]]}}, "structure_relaxed_by_dft": {"cubic_cell_side_angstrom": 10.726, "positions_angstrom": {"O": [[0.822, 5.317, 0.111], [5.774, 7.893, 10.524], [3.591, 2.274, 3.048], [9.619, 6.046, 9.528], [2.033, 0.882, 4.539], [3.686, 7.389, 4.172], [10.465, 9.498, 6.941], [5.886, 3.59, 8.581], [5.975, 1.422, 1.684], [4.907, 10.339, 5.917], [7.919, 5.2, 7.755], [8.327, 1.782, 2.554], [4.097, 8.179, 1.82], [1.582, 3.497, 4.253], [3.676, 8.114, 6.633], [9.139, 1.635, 7.577], [0.594, 8.022, 10.527], [3.793, 1.786, 8.37], [9.79, 3.521, 3.723], [5.642, 6.261, 8.468], [5.506, 8.984, 8.211], [9.737, 6.842, 1.432], [1.001, 2.89, 9.723], [5.736, 6.325, 2.662], [3.622, 2.912, 5.663], [6.266, 8.015, 5.963], [0.321, 5.792, 4.097], [0.585, 9.553, 3.479], [5.578, 4.71, 6.32], [3.191, 8.317, 10.114], [9.891, 6.99, 7.145], [1.457, 8.026, 8.184], [8.49, 8.056, 4.39], [6.004, 8.762, 3.565], [0.213, 1.331, 2.596], [1.958, 3.43, 1.411], [10.619, 4.11, 6.185], [6.179, 1.516, 7.01], [4.408, 4.685, 4.013], [3.081, 5.596, 6.034], [10.235, 0.811, 4.998], [1.722, 10.401, 9.501], [6.614, 3.74, 2.877], [4.713, 10.229, 0.371], [1.34, 7.642, 5.672], [1.063, 1.523, 7.497], [5.969, 1.309, 9.717], [7.774, 7.721, 8.696], [4.481, 4.231, 1.477], [7.394, 10.284, 5.371], [10.086, 3.236, 1.066], [6.217, 1.582, 4.334], [3.772, 1.908, 0.397]], "Si": [[9.792, 2.477, 2.509], [6.252, 4.938, 7.767], [6.174, 7.717, 8.977], [4.157, 4.46, 5.565], [3.464, 2.972, 1.603], [6.79, 2.119, 2.9], [2.913, 7.159, 5.581], [5.163, 1.022, 0.364], [4.899, 7.661, 3.111], [0.412, 8.041, 6.962], [0.764, 3.735, 0.415], [5.368, 4.76, 2.738], [10.527, 6.606, 0.099], [1.724, 8.738, 9.606], [0.206, 4.302, 4.6], [6.183, 0.621, 5.643], [5.433, 2.029, 8.36], [8.785, 6.556, 8.239], [4.444, 8.656, 0.338], [5.069, 8.89, 6.649], [2.686, 2.358, 4.409], [0.614, 0.354, 3.852], [7.142, 8.752, 4.77]], "Ti": [[2.089, 1.405, 8.948], [10.288, 0.576, 6.747]], "Y": [[10.296, 7.621, 3.368], [10.12, 3.437, 8.011]]}}, "run_times": ["a learned potential's quench at 7 K/ps in LAMMPS, 4 melts to a run, 4 runs (398 to 401 atoms): 2,760 to 3,850 s each on 4 vCPUs (AMD EPYC).", "a learned potential's quench of 6 small cells in LAMMPS (80 atoms): 208 s on 4 vCPUs (AMD EPYC).", "r²SCAN relaxation, 6 runs (80 atoms): 38 to 82 s each on 16 vCPUs (Intel Xeon).", "r²SCAN single point, 6 runs (80 atoms): 7 to 19 s each on 16 vCPUs (Intel Xeon).", "HSE06 single point, 6 runs (80 atoms): 26 to 33 s each on 16 vCPUs (Intel Xeon)."]}